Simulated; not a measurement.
{"series": "Pairs of Ti on a site of Mg with a defect on a site of O in rock-salt MgO, at the charge -1", "what_changes": "the partner", "about": "These values are gathered from the members' own records, and the series may have further members that aren't given here. A pair of members is compared in the methods that have both. The methods disagree on it if two put it in opposite orders, each by more than any stated margin, and it's otherwise too close to tell if one is within that margin. Signs are counted likewise. A percentage is null where the mean size is within the margin. Agreement between methods doesn't show that they're right.", "quantities": [{"quantity": "the relaxation volume with the Fermi level tied to the valence band's edge, in Å³", "methods_and_checks": ["Plane-wave PAW DFT, from supercells' stresses, with each method on its own lattice. Against measurements, and as a share of their mean size, HSE06 missed the volumes of 12 dopants in Si, Ge, GaAs and diamond by 20% on average, the pressure shifts of 16 levels in Si, Ge, GaAs and InP by 19%, and the traceless dipoles of 6 defects in Si and diamond by 26%, with every clear sign right. Most of those levels' shifts are largely the band's own. No other host was checked, and so no oxide or nitride."], "members": [{"member": "N on a site of O", "HSE06": 8.1, "DD-r²SCAN": 8.5, "r²SCAN": 8.0}, {"member": "a vacancy of O", "HSE06": 8.3, "DD-r²SCAN": 8.3, "r²SCAN": 8.2}], "agreement": {"margin": 0.7, "all methods": {"on_each_member's_sign": {"agree": 2, "disagree": 0}, "on_each_pair's_order": {"agree": 0, "disagree": 0, "too_close_to_tell": 1}}, "DD-r²SCAN against HSE06": {"on_each_member's_sign": {"agree": 2, "disagree": 0}, "on_each_pair's_order": {"agree": 0, "disagree": 0, "too_close_to_tell": 1}, "mean_difference": 0.2, "mean_absolute_difference_as_percent_of_the_mean_size": 2.4, "mean_absolute_difference_in_changes_between_members_as_percent_of_their_mean_size": null}, "r²SCAN against HSE06": {"on_each_member's_sign": {"agree": 2, "disagree": 0}, "on_each_pair's_order": {"agree": 0, "disagree": 0, "too_close_to_tell": 1}, "mean_difference": -0.1, "mean_absolute_difference_as_percent_of_the_mean_size": 1.2, "mean_absolute_difference_in_changes_between_members_as_percent_of_their_mean_size": null}}}]}